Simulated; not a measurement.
{"formula": "KAc2NbO6", "space_group": "C2/m", "property": "band gap", "method": {"name": "HSE06, without phonons or spin–orbit coupling, but for the values that name the coupling", "program": "dft"}, "notes": ["The change that spin–orbit coupling makes to the gap is from HSE06 made self-consistent with it.", "Coordinates of k are in the reciprocal axes of the conventional cell."], "values": {"band_gap_eV": 5.18, "gap_type": "direct", "valence_top_at": "zone-boundary point k = (1, 0, −0.5)", "conduction_bottom_at": "zone-boundary point k = (1, 0, −0.5)", "least_direct_gap_eV": 5.18, "band_gap_with_spin_orbit_eV": 5.14, "least_direct_gap_with_spin_orbit_eV": 5.14}, "structure": {"cell": {"a": 13.064, "b": 5.929, "c": 9.123, "beta": 106.23}, "sites": [["K", "4i", 0.1147, 0, 0.4866], ["Ac", "4i", 0.1307, 0, 0.9267], ["Ac", "4i", 0.4091, 0, 0.7873], ["Nb", "4i", 0.3405, 0, 0.2981], ["O", "4g", 0, 0.2536, 0], ["O", "4i", 0.3184, 0, 0.488], ["O", "8j", 0.051, 0.2744, 0.7019], ["O", "8j", 0.2396, 0.2259, 0.1722]], "relaxed_in": "r²SCAN", "starting_structure": "a guess, made by putting other elements into another crystal's structure, and relaxing or resizing it with learned potentials"}, "ground_state": {"method": "r²SCAN", "program": "dft", "energy_above_hull_meV_per_atom": 0, "band_gap_eV": 4.18, "band_gap_with_spin_orbit_eV": 4.14, "magnetic_order": "none"}, "notes_on_the_results": {"notes": ["The valence bands are as high at a point near k = (0.73, 0, 0.33), to within 0.01 eV."], "on_the_method": {"known_error": "In our tests on 35 oxides of early transition metals to which it gave over 4 eV, HSE06's gap was always wider than the measured one, mostly an edge of absorption, by 1.0 eV on average."}}, "run_times": {"this_property": ["HSE06 single point with band energies, 2 runs (20 atoms): 16 s (15 k-points, bands at 3 k-points) and 36 s (24 k-points, bands at 4 k-points) on 32 vCPUs (Intel Xeon).", "HSE06+SOC single point with band energies (20 atoms, 15 k-points, bands at 3 k-points): 17 min on 32 vCPUs (Intel Xeon).", "Together these used 9.4 vCPU-hours."]}}